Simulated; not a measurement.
{"series": "Single impacts of Ar at 50 eV on a monolayer of WSe₂, along the normal", "what_changes": "the aim", "about": "These values are gathered from the members' own records, and the series may have further members that aren't given here. A pair of members is compared in the methods that have both. The methods disagree on it if two put it in opposite orders, each by more than any stated margin, and it's otherwise too close to tell if one is within that margin. Signs are counted likewise. A percentage is null where the mean size is within the margin. Agreement between methods doesn't show that they're right.", "quantities": [{"quantity": "the share of its energy that the projectile takes away, in %", "methods_and_checks": ["Each value is from one trajectory of a neutral atom into a slab at rest, by Born–Oppenheimer dynamics in VASP in the functional that is named. It hasn't been checked against measurements. The periodic cells are small, which can change what leaves and the damage. Such cells were tested against much larger ones with Ar, on a learned potential. Where either cell lost an atom off its top, both lost as many in about 70%. The counts of broken bonds differed by 28% of their mean. Bonds are judged by distance."], "members": [{"member": "a point 0.1 Å from the highest W atom", "note": "In r²SCAN: The Ar is reflected, and keeps 17.39 eV (34.8% of its energy). Nothing else leaves within 787 fs. Once relaxed, atoms of the slab that have moved by over 1 Å: 1 W and 4 Se (the deepest began 3.3 Å beneath the host's top), of which 2 took a like atom's place. The furthest move is 7.29 Å. Bonds between its remaining atoms that are broken: 8 W–Se. New ones: 1 Se–Se (2.36 Å). Still in the cell, but no longer within a bond's length of the slab: WSe₂. Its own record lists a doubt.", "r²SCAN": 34.8}, {"member": "a point 0.1 Å from the highest atom, which is Se", "note": "In r²SCAN: The Ar is reflected, and keeps 6.38 eV (12.8% of its energy). Knocked out through the back: Se. Once relaxed, the slab's remaining atoms are within 0.2 Å of their places, and no bond between them is broken or new. Its own record lists a doubt.", "r²SCAN": 12.8}, {"member": "a point 0.1 Å from the middle of the widest gap between the top atoms", "note": "In r²SCAN: The Ar goes right through the slab, and keeps 25.51 eV (51.0% of its energy). Nothing else leaves within 475 fs. No bond is left broken or new.", "r²SCAN": 51.0}, {"member": "point 1 of an evenly scattered sequence", "note": "In r²SCAN: The Ar is reflected, and keeps 12.53 eV (25.1% of its energy). Nothing else leaves within 676 fs. No bond is left broken or new. Its own record lists a doubt.", "r²SCAN": 25.1}, {"member": "point 2 of an evenly scattered sequence", "note": "In r²SCAN: The Ar is reflected, and keeps 4.71 eV (9.4% of its energy). Knocked off the top: Se₂. Once relaxed, atoms of the slab that have moved by over 1 Å: 2 W and 3 Se (the deepest began 3.3 Å beneath the host's top). The furthest move is 2.33 Å. Bonds between its remaining atoms that are broken: 5 W–Se. New ones: 2 W–Se and 1 Se–Se (2.32 to 2.86 Å). Its own record lists a doubt.", "r²SCAN": 9.4}]}, {"quantity": "the projectile's greatest depth beneath the host's highest atom, in Å", "methods_and_checks": ["Each value is from one trajectory of a neutral atom into a slab at rest, by Born–Oppenheimer dynamics in VASP in the functional that is named. It hasn't been checked against measurements."], "members": [{"member": "a point 0.1 Å from the highest W atom", "note": "Its own record lists a doubt.", "r²SCAN": 0.28}, {"member": "a point 0.1 Å from the highest atom, which is Se", "note": "Its own record lists a doubt.", "r²SCAN": -1.15}, {"member": "a point 0.1 Å from the middle of the widest gap between the top atoms", "note": "It goes right through the slab."}, {"member": "point 1 of an evenly scattered sequence", "note": "Its own record lists a doubt.", "r²SCAN": -0.97}, {"member": "point 2 of an evenly scattered sequence", "note": "Its own record lists a doubt.", "r²SCAN": 1.16}]}, {"quantity": "the greatest kinetic energy of any of the slab's atoms, in eV", "methods_and_checks": ["Each value is from one trajectory of a neutral atom into a slab at rest, by Born–Oppenheimer dynamics in VASP in the functional that is named. It hasn't been checked against measurements."], "members": [{"member": "a point 0.1 Å from the highest W atom", "note": "Its own record lists a doubt.", "r²SCAN": 14.53}, {"member": "a point 0.1 Å from the highest atom, which is Se", "note": "Its own record lists a doubt.", "r²SCAN": 35.27}, {"member": "a point 0.1 Å from the middle of the widest gap between the top atoms", "r²SCAN": 2.53}, {"member": "point 1 of an evenly scattered sequence", "note": "Its own record lists a doubt.", "r²SCAN": 26.45}, {"member": "point 2 of an evenly scattered sequence", "note": "Its own record lists a doubt.", "r²SCAN": 10.79}]}, {"quantity": "the potential energy at the step with the greatest force on the projectile, in eV", "methods_and_checks": ["Single points in VASP on structures from one r²SCAN trajectory for each member, counted from the slab at rest and the projectile far away. All the methods share those structures, and what an impact leaves is partly chance, so their agreement doesn't make a jump between members a trend. No such energy has been checked against a measurement."], "members": [{"member": "a point 0.1 Å from the highest W atom", "note": "Its own record lists a doubt.", "r²SCAN": 40.01, "r²SCAN+rVV10": 39.81, "PBEsol": 38.16, "RPBE": 40.59}, {"member": "a point 0.1 Å from the highest atom, which is Se", "note": "Its own record lists a doubt.", "r²SCAN": 33.87, "r²SCAN+rVV10": 33.7, "PBEsol": 32.98, "RPBE": 34.42}, {"member": "a point 0.1 Å from the middle of the widest gap between the top atoms", "r²SCAN": 14.94, "r²SCAN+rVV10": 14.75, "PBEsol": 13.78, "RPBE": 15.32}, {"member": "point 1 of an evenly scattered sequence", "note": "Its own record lists a doubt.", "r²SCAN": 29.59, "r²SCAN+rVV10": 29.42, "PBEsol": 28.71, "RPBE": 30.15}, {"member": "point 2 of an evenly scattered sequence", "note": "Its own record lists a doubt.", "r²SCAN": 19.94, "r²SCAN+rVV10": 19.76, "PBEsol": 18.98, "RPBE": 20.46}], "agreement": {"margin": 0.2, "all methods": {"on_each_member's_sign": {"agree": 5, "disagree": 0}, "on_each_pair's_order": {"agree": 10, "disagree": 0}}, "r²SCAN+rVV10 against r²SCAN": {"on_each_member's_sign": {"agree": 5, "disagree": 0}, "on_each_pair's_order": {"agree": 10, "disagree": 0}, "mean_difference": -0.182, "mean_absolute_difference_as_percent_of_the_mean_size": 0.7, "mean_absolute_difference_in_changes_between_members_as_percent_of_their_mean_size": 0.1}, "PBEsol against r²SCAN": {"on_each_member's_sign": {"agree": 5, "disagree": 0}, "on_each_pair's_order": {"agree": 10, "disagree": 0}, "mean_difference": -1.15, "mean_absolute_difference_as_percent_of_the_mean_size": 4.1, "mean_absolute_difference_in_changes_between_members_as_percent_of_their_mean_size": 3.4}, "RPBE against r²SCAN": {"on_each_member's_sign": {"agree": 5, "disagree": 0}, "on_each_pair's_order": {"agree": 10, "disagree": 0}, "mean_difference": 0.518, "mean_absolute_difference_as_percent_of_the_mean_size": 1.9, "mean_absolute_difference_in_changes_between_members_as_percent_of_their_mean_size": 0.7}}}, {"quantity": "the lasting energy of the relaxed slab and of all that left it, in eV", "methods_and_checks": ["Single points in VASP on structures from one r²SCAN trajectory for each member, counted from the slab at rest and the projectile far away. All the methods share those structures, and what an impact leaves is partly chance, so their agreement doesn't make a jump between members a trend. No such energy has been checked against a measurement. The periodic cells are small, which can change what leaves and the damage. Such cells were tested against much larger ones with Ar, on a learned potential. Where either cell lost an atom off its top, both lost as many in about 70%. The counts of broken bonds differed by 28% of their mean. Bonds are judged by distance."], "members": [{"member": "a point 0.1 Å from the highest W atom", "note": "One k-point couples the damage to its periodic images, so each method's value includes -0.04 eV, by which a shifted 2×2 mesh changes r²SCAN's on the same structures. Its own record lists a doubt.", "r²SCAN": 13.86, "r²SCAN+rVV10": 14.4, "PBEsol": 15.3, "RPBE": 12.45}, {"member": "a point 0.1 Å from the highest atom, which is Se", "note": "One k-point couples the damage to its periodic images, so each method's value includes -0.01 eV, by which a shifted 2×2 mesh changes r²SCAN's on the same structures. Its own record lists a doubt.", "r²SCAN": 5.33, "r²SCAN+rVV10": 5.59, "PBEsol": 5.95, "RPBE": 4.5}, {"member": "a point 0.1 Å from the middle of the widest gap between the top atoms", "note": "No bond is left broken or new."}, {"member": "point 1 of an evenly scattered sequence", "note": "No bond is left broken or new. Its own record lists a doubt."}, {"member": "point 2 of an evenly scattered sequence", "note": "One k-point couples the damage to its periodic images, so each method's value includes -0.06 eV, by which a shifted 2×2 mesh changes r²SCAN's on the same structures. Its own record lists a doubt.", "r²SCAN": 15.28, "r²SCAN+rVV10": 15.9, "PBEsol": 16.02, "RPBE": 13.29}], "agreement": {"margin": 0.3, "all methods": {"on_each_member's_sign": {"agree": 3, "disagree": 0}, "on_each_pair's_order": {"agree": 3, "disagree": 0}}, "r²SCAN+rVV10 against r²SCAN": {"on_each_member's_sign": {"agree": 3, "disagree": 0}, "on_each_pair's_order": {"agree": 3, "disagree": 0}, "mean_difference": 0.473, "mean_absolute_difference_as_percent_of_the_mean_size": 4.1, "mean_absolute_difference_in_changes_between_members_as_percent_of_their_mean_size": 3.6}, "PBEsol against r²SCAN": {"on_each_member's_sign": {"agree": 3, "disagree": 0}, "on_each_pair's_order": {"agree": 3, "disagree": 0}, "mean_difference": 0.933, "mean_absolute_difference_as_percent_of_the_mean_size": 8.1, "mean_absolute_difference_in_changes_between_members_as_percent_of_their_mean_size": 8.2}, "RPBE against r²SCAN": {"on_each_member's_sign": {"agree": 3, "disagree": 0}, "on_each_pair's_order": {"agree": 3, "disagree": 0}, "mean_difference": -1.41, "mean_absolute_difference_as_percent_of_the_mean_size": 12.3, "mean_absolute_difference_in_changes_between_members_as_percent_of_their_mean_size": 11.7}}}]}